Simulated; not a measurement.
{"material": "Fm-3m Ni(111) on P-3m1 Pr₂O₃(0001)", "family": "metals on semiconductors and insulators", "design": {"substrate": "Pr2O3", "film": "Ni", "fit": 1}, "method": "One abrupt interface between two stoichiometric slabs in vacuum, at 0 K, with the film strained to the substrate. Indices are on the axes of each space group's standard setting. Each crystal was relaxed beforehand in r²SCAN+rVV10 in VASP. The learned potential PET-MAD ranked its faces and endings, and with D3 chose the arrangement, and but for magnetic metals and some other magnets set the film's thinning and inner displacements and each slab's far face, which DFT holds as they are. r²SCAN+rVV10 in our DFT code (PAW, 480 eV, dipole correction) relaxed up to 6 Å on each side of the interface, and the same atoms of each slab alone, for up to three pairs of endings. The values are those of the pair with the highest work of separation less the cost of its two cuts, which is the potential's less what the bare slabs gain in DFT. Band edges are those of the unstrained bulk crystals in HSE06, plus any spin–orbit shift from r²SCAN in VASP, lined up by the atoms' potentials in each slab's middle, and followed to the interface along any field there.", "check_against_measurements": {"summary": "The barriers were compared with published measurements on 249 pairs, whatever face was measured and with a pair's two barriers related by its measured gap, and were 0.45 eV off for electrons and 0.53 for holes (root mean square), with the largest misses on wide gaps. Their differences between two substrates under one metal beat predicting none, though for electrons only narrowly without the gaps of over 5 eV, but those between two metals on one substrate didn't: they were 0.44 eV off against 0.38, though 70% of those measured at 0.2 eV or more had the right sign. The works were compared with those of 62 pairs, mostly from liquid drops on ceramics or glass and then raised by 28% (the median by which the solid metals' calculated surface energies exceed their liquids' measured surface tensions), and were 0.76 J/m² too high on average, most of all on nitrides, SiC and diamond, and their differences were worse than predicting none (1.04 against 0.54 J/m²). The dipole is unchecked. Where two metals' barriers were calculated to differ by 0.65 eV or more, the measured difference was typically a third of that, so a ranking of metals is the calculation's, and may not hold in real contacts. The 25 electron barriers that were calculated at 0.6 eV or less, with 1.5 eV or more for holes, were 0.5 eV too low on average. About a fifth of the library was added after this comparison: most of its magnets, ordered alloys and semimetals, every crystal of over 24 atoms, and those with Pr, Nd or a noble gas. Eleven electron barriers with those metals, seven of them Cr's, were then 0.77 eV off, or 0.43 without Cr on BN, which was 2.2 eV too low. Three more were stopped unfinished.", "properties": {"electron barrier": {"bar": "missed, with an error in a change of substrate of 0.63 eV, against a bar of 0.40 and 1.31 for predicting no change", "least_change_taken_as_resolved": "0.65 eV"}, "hole barrier": {"bar": "missed, with an error in a change of substrate of 0.80 eV, against a bar of 0.40 and 1.71 for predicting no change", "least_change_taken_as_resolved": "0.8 eV"}}, "failed": {"a barrier's change between two metals on one substrate": "an error of 0.44 eV, against a bar of 0.40 and 0.38 for predicting no change", "work of separation": "an error in a change of 1.04 J/m², against a bar of 0.45 and 0.54 for predicting no change"}}, "known_limit": "Against measurements of liquid metals on crystals with a gap, this method's works of separation did worse than predicting no change. They are those of ideal, clean faces, and can be many times the measured ones, above all on diamond, SiC and nitrides.", "warnings": ["The 4f electrons of Pr are held in the core, as for a trivalent atom, by pslibrary's PAW files with an added f projector that was set by agreement with VASP.", "In real Pr₂O₃, 4f levels can lie inside this gap, which may then be narrower by over 1 eV, with a higher valence edge, and neither code has them.", "Nothing tests how far the two crystals would react in time, or whether this interface could be grown. Other faces, endings or oxygen contents can give very different values."], "substrate": {"formula": "Pr2O3", "space_group": "P-3m1", "lattice_lengths_A": [3.882, 3.882, 6.031], "face": "(0001)", "cells_in_the_ending": 1, "outer_planes_before_relaxing": "O, Pr at 0.6 Å, O at 2.1 Å", "on_the_relaxed_bare_face": "each element's outermost atom lies at a depth of 0.0 Å for O and 0.6 Å for Pr", "hse06_gap_eV": 5.2, "r2scan_rvv10_gap_without_spin_orbit_coupling_eV": 4.14, "spin_orbit_coupling_included": true, "bare_ionisation_energy_eV": 6.63, "bare_electron_affinity_eV": 1.43}, "film": {"formula": "Ni", "space_group": "Fm-3m", "lattice_lengths_A": [3.469, 3.469, 3.469], "face": "(111)", "cells_in_the_ending": 1, "outer_planes_before_relaxing": "Ni, Ni at 2.0 Å", "note": "The lattice lengths are the unstrained crystal's, and the bare levels the strained film's.", "bare_work_function_eV": 4.8}, "fit": "7 cells of Ni(111) on 3 of Pr₂O₃(0001), with [2-31] along [1-100], in 39.1 Å² and 87 atoms; the film is strained by +3.6% and +3.6% in the plane and −4.0% along its normal", "values": {"electron_barrier_eV": 1.89, "hole_barrier_eV": 3.31, "work_of_separation_J_per_m2": 1.42, "shortest_distance_across_A": 2.11, "interface_dipole_eV": 1.49}, "standard_errors": {}, "definitions": {"electron_barrier_eV": "The substrate's conduction edge less the Fermi level.", "hole_barrier_eV": "The Fermi level less the substrate's valence edge.", "work_of_separation_J_per_m2": "The energy to part the interface into two relaxed slabs, with the film still strained.", "shortest_distance_across_A": "The shortest distance between an atom of the substrate and one of the film.", "interface_dipole_eV": "How far joining raises the film's levels against the substrate's, from where a common vacuum level puts them."}, "search": ["the learned potential PET-MAD, with D3's dispersion, relaxed 32 placings, and has a work of separation of 1.47 J/m² for this one", "Pr₂O₃ ends, before relaxing and in one cell of its face, in O, Pr at 0.6 Å, O at 2.1 Å", "the potential has no spin, and was given La in place of Pr", "in the search, ferromagnetic Ni kept its bulk's structure throughout"], "other_endings": [], "bonding": "shortest distance across 2.11 Å (Ni–O, the film's atom first); contacts within 1.17 times their covalent radii and 0.7 Å of both atoms' shortest: Ni–O 15.3 per nm² at 2.11–2.14 Å, Ni–Pr 12.8 per nm² at 2.81–3.47 Å", "structure": {"cell_A": [[0.0, 6.723, 0.0], [-5.823, -3.362, 0.0], [0.0, 0.0, 43.2]], "symbols": "O Pr O Pr O O Pr O Pr O O Pr O Pr O O Pr O Pr O O Pr O Pr O O Pr O Pr O O Pr O Pr O O Pr O Pr O O Pr O Pr O Ni Ni Ni Ni Ni Ni Ni Ni Ni Ni Ni Ni Ni Ni Ni Ni Ni Ni Ni Ni Ni Ni Ni Ni Ni Ni Ni Ni Ni Ni Ni Ni Ni Ni Ni Ni Ni Ni Ni Ni Ni Ni", "substrate_atoms": 45, "positions_from_the_learned_potential_A": [[-3.88, 2.24, 7.54], [-1.94, 1.12, 8.19], [-3.88, 0.01, 9.75], [-3.88, 2.24, 11.26], [-1.94, 1.12, 11.94], [-3.88, 2.24, 13.74], [-1.94, 1.12, 14.39], [-3.88, -0.0, 15.87], [-3.88, 2.24, 17.36], [-1.94, 1.12, 18.01], [-3.9, 2.24, 19.83], [-1.95, 1.12, 20.46], [-3.8, -0.02, 22.06], [-3.89, 2.25, 23.51], [-1.96, 1.13, 24.57], [-0.0, 2.24, 7.54], [-3.88, 4.48, 8.19], [-5.82, -3.36, 9.75], [-0.0, 2.24, 11.26], [-3.88, 4.48, 11.94], [-5.82, -1.12, 13.74], [-3.88, -2.24, 14.39], [0.0, 0.0, 15.87], [-5.82, -1.12, 17.36], [-3.88, -2.24, 18.01], [-5.82, -1.1, 19.83], [-3.88, -2.24, 20.46], [-0.02, 0.08, 22.07], [-0.0, 2.24, 23.51], [-3.88, -2.24, 24.52], [-1.94, 5.6, 7.54], [-0.0, 4.48, 8.19], [-1.94, 3.37, 9.75], [-1.94, 5.6, 11.26], [-5.82, 1.12, 11.94], [-1.94, 5.6, 13.74], [0.0, 4.48, 14.39], [-1.94, 3.36, 15.87], [-1.94, 5.6, 17.36], [0.0, 4.48, 18.01], [-1.93, 5.59, 19.83], [-0.0, 4.48, 20.46], [-2.0, 3.31, 22.07], [-1.95, -1.12, 23.51], [-0.0, 4.48, 24.04], [-4.44, 0.65, 35.66], [-5.55, -0.32, 33.74], [-0.0, 4.49, 31.82], [-4.44, 0.65, 29.89], [-5.55, -0.32, 27.97], [-0.0, 4.49, 26.04], [-1.95, 1.13, 35.66], [-3.05, 0.17, 33.74], [-3.33, 1.61, 31.82], [-1.95, 1.13, 29.89], [-3.05, 0.17, 27.97], [-3.33, 1.61, 26.04], [-2.78, -1.28, 35.66], [-3.89, -2.24, 33.74], [-4.16, -0.8, 31.82], [-2.78, -1.28, 29.89], [-3.89, -2.24, 27.97], [-4.16, -0.8, 26.04], [-5.27, -1.76, 35.66], [-0.56, 0.65, 33.74], [-0.84, 2.09, 31.82], [-5.27, -1.76, 29.89], [-0.56, 0.65, 27.97], [-0.84, 2.09, 26.04], [-0.28, 5.93, 35.66], [-1.39, 4.97, 33.74], [-1.67, -0.32, 31.82], [-0.28, 5.93, 29.89], [-1.39, 4.97, 27.97], [-1.67, -0.32, 26.04], [-1.11, 3.53, 35.66], [-2.22, 2.57, 33.74], [-2.5, 4.01, 31.82], [-1.11, 3.53, 29.89], [-2.22, 2.57, 27.97], [-2.5, 4.01, 26.04], [-3.61, 3.05, 35.66], [-4.72, 2.09, 33.74], [-5.0, 3.53, 31.82], [-3.61, 3.05, 29.89], [-4.72, 2.09, 27.97], [-5.0, 3.53, 26.04]], "relaxed_positions_A": [[-3.88, 2.24, 7.54], [-1.94, 1.12, 8.19], [-3.88, 0.01, 9.75], [-3.88, 2.24, 11.26], [-1.94, 1.12, 11.94], [-3.88, 2.24, 13.74], [-1.94, 1.12, 14.39], [-3.88, 0.0, 15.87], [-3.88, 2.24, 17.36], [-1.94, 1.12, 18.01], [-3.92, 2.22, 19.8], [-1.94, 1.12, 20.44], [-3.56, -0.16, 22.02], [-3.9, 2.23, 23.44], [-1.94, 1.12, 24.58], [-0.0, 2.24, 7.54], [-3.88, 4.48, 8.19], [-5.82, -3.36, 9.75], [-0.0, 2.24, 11.26], [-3.88, 4.48, 11.94], [-5.82, -1.12, 13.74], [-3.88, -2.24, 14.39], [0.0, 0.0, 15.87], [-5.82, -1.12, 17.36], [-3.88, -2.24, 18.01], [-5.82, -1.08, 19.8], [-3.88, -2.24, 20.44], [-0.01, 0.36, 22.03], [-0.01, 2.26, 23.44], [-3.88, -2.24, 24.48], [-1.94, 5.6, 7.54], [-0.0, 4.48, 8.19], [-1.94, 3.37, 9.75], [-1.94, 5.6, 11.26], [-5.82, 1.12, 11.94], [-1.94, 5.6, 13.74], [0.0, 4.48, 14.39], [-1.94, 3.36, 15.87], [-1.94, 5.6, 17.36], [0.0, 4.48, 18.01], [-1.91, 5.58, 19.8], [0.0, 4.48, 20.47], [-2.24, 3.17, 22.02], [-1.93, -1.12, 23.44], [-0.0, 4.48, 22.9], [-4.43, 0.64, 35.81], [-5.53, -0.32, 33.89], [0.01, 4.49, 31.96], [-4.43, 0.64, 29.99], [-5.55, -0.33, 28.01], [0.02, 4.49, 26.09], [-1.93, 1.12, 35.81], [-3.04, 0.16, 33.89], [-3.32, 1.6, 31.96], [-1.93, 1.12, 29.99], [-3.05, 0.14, 28.05], [-3.32, 1.55, 26.11], [-2.76, -1.28, 35.81], [-3.87, -2.24, 33.89], [-4.15, -0.8, 31.96], [-2.76, -1.28, 30.0], [-3.87, -2.24, 28.05], [-4.19, -0.82, 26.04], [-5.26, -1.76, 35.81], [-0.54, 0.64, 33.89], [-0.82, 2.08, 31.96], [-5.26, -1.75, 30.0], [-0.51, 0.65, 28.05], [-0.86, 2.13, 26.12], [-0.27, 5.93, 35.81], [-1.38, 4.97, 33.89], [-1.65, -0.32, 31.96], [-0.27, 5.93, 29.99], [-1.37, 4.99, 28.0], [-1.6, -0.29, 26.11], [-1.1, 3.52, 35.81], [-2.21, 2.56, 33.89], [-2.48, 4.01, 31.96], [-1.1, 3.53, 29.99], [-2.23, 2.59, 28.05], [-2.48, 4.07, 26.04], [-3.59, 3.04, 35.81], [-4.7, 2.08, 33.89], [-4.98, 3.52, 31.96], [-3.6, 3.04, 30.0], [-4.68, 2.08, 28.01], [-4.93, 3.51, 26.04]], "largest_force_eV_per_A": 0.039}, "run_times": ["structure search with the learned potential PET-MAD and D3 (87 atoms): 124 s on 16 vCPUs (AMD EPYC).", "r²SCAN+rVV10 potentials and edges of a bulk crystal in our DFT code (5 atoms): 10 s on 16 vCPUs (Intel Xeon).", "HSE06 band edges of a bulk crystal in our DFT code (5 atoms): 28 s on 16 vCPUs (Intel Xeon).", "r²SCAN+rVV10 relaxation of a slab in our DFT code, 3 runs (42 to 87 atoms): 92 to 3,296 s each on 16 vCPUs (AMD EPYC, Intel Xeon).", "r²SCAN+rVV10 single point of a slab in our DFT code (87 atoms): 426 s on 60 vCPUs (Intel Xeon).", "r²SCAN+rVV10 single point of a slab in our DFT code, 2 runs (42 to 45 atoms): 63 to 206 s each on 16 vCPUs (AMD EPYC)."]}